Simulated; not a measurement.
{"formula": "CsTiPSe5", "space_group": "P-1", "property": "Bader charges", "method": {"name": "r²SCAN+rVV10, with Bader's analysis of the density", "program": "our DFT code", "known_error": "In our tests on over 100 crystals, our DFT code's and VASP's mean charges of an element differed by 0.01 e in the median, and by about 0.3 e at most, in perchlorates, where our DFT code's match a calculation with all the electrons."}, "notes": ["Sites are numbered by element in the order of the structure's list, and are given only where an element's atoms differ by 0.05 e or more.", "A Bader charge is not an oxidation state: in a salt it's usually smaller, and in an alloy it also counts how the atoms share the space.", "Our own script averages the atoms' charges, and gives any maximum of the density on a bond between two like atoms of a non-metal or metalloid to those atoms.", "The remaining notes are on the crystal's structure and ground state.", "The gap in r²SCAN+rVV10 is typically 20 to 30% too narrow, by our tests."], "caution": "The crystal's structure or ground state is in some doubt; see the notes after the results.", "values": {"mean_charges_e": {"Cs": 0.8, "Ti": 1.72, "P": 0.51, "Se": -0.61}, "charges_of_unlike_sites_e": {"Se1": -0.61, "Se2": -0.84, "Se3": -0.54, "Se4": -0.5, "Se5": -0.54}, "mean_basin_volumes_Å3": {"Cs": 37.1, "Ti": 9.9, "P": 15.0, "Se": 34.2}}, "structure": {"cell": {"a": 6.903, "b": 7.459, "c": 9.524, "alpha": 104.84, "beta": 99.56, "gamma": 91.45}, "sites": [["Cs", "2i", 0.2288, 0.1748, 0.4878], ["Ti", "2i", 0.0005, 0.7774, 1.0006], ["P", "2i", 0.2199, 0.5949, 0.2741], ["Se", "2i", 0.0993, 0.4487, 0.833], ["Se", "2i", 0.1687, 0.963, 0.8729], ["Se", "2i", 0.27, 0.6776, 0.5103], ["Se", "2i", 0.332, 0.3256, 0.1681], ["Se", "2i", 0.3351, 0.8023, 0.1719]], "relaxed_in": "r²SCAN+rVV10", "starting_structure": "a guess, made by putting other elements into another crystal's structure, and relaxing or resizing it with learned potentials"}, "ground_state": {"method": "r²SCAN+rVV10", "program": "our DFT code", "energy_above_hull_meV_per_atom": 0, "magnetic_order": "none"}, "notes_on_the_results": {"notes": ["The remaining notes are on the crystal's structure and ground state.", "The crystal's relaxation moved far from the starting structure."]}, "run_times": {"this_property": ["Our DFT code, r²SCAN+rVV10 single point with Bader charges (16 atoms, 96 k-points): 33 s on 16 vCPUs (Intel Xeon)."]}}